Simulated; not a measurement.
{"property": "segregation of a dopant, solute or vacancy to a planar fault", "host": "Ge", "host_structure": "diamond-cubic", "fault": "extrinsic stacking fault on (1 1 1)", "guest": "Zr on a site of Ge, neutral", "series": ["Guests on sites of Ge at the extrinsic stacking fault on (1 1 1) in diamond-cubic Ge"], "definition": "A segregation energy is that of the cell with the guest at a site, less that with it at the reference, 11.1 Å from the fault's middle. A negative one means that the fault binds the guest. The record is for this charge alone, which needn't be the stable one.", "method": "r²SCAN in VASP 6.6.1, with plane waves and PAW, in a fixed periodic cell of 168 sites, in which the faults lie 23 Å apart and the guest 13.9 Å from its images. The learned potential PET-MAD, which knows no charge, relaxed 24 starts, with the guest or its neighbours pushed off each site. r²SCAN relaxed every atom, from each ideal site and from a form off it, and from six pushes of the guest or a neighbour, shaken and without symmetry. It took the PAW files Ge and Zr_sv, and our own optimiser moved the atoms. Any Bader charges are critic2's, on VASP's grid, and any moments are within the PAW spheres. The plane waves had a cutoff of 350 eV, with Gaussian smearing of 0.01 eV, and energies are taken to zero width. The k-mesh was 2×2×1, shifted off Γ. Each final structure was run with and without spin, unless it had closed shells and a gap of over 0.4 eV, and the lower state kept. HSE06 and PBEsol repeated the main sites as single points on r²SCAN's structures, at 350 and 350 eV. The structures were scaled by 1.004 for PBEsol, which brings the pure host to that functional's own volume. HSE06 began from r²SCAN's spin, at the one k-point (¼, ¼, ¼) and with a coarser grid for the orbitals, and its energies add r²SCAN's change from those to its own mesh and grid. There is no spin–orbit coupling, and no vibration or temperature. Neighbours are listed out to 3.00 Å, or to 1.22 times the nearest one's distance if that is more. The clean fault's and the perfect crystal's values are from smaller cells, with their own meshes and cutoffs.", "known_errors": "No segregation energy has been checked against a measurement. Wider or longer cells moved ten guests' energies by 0.003 eV (3%) on average, and at most by 0.019. A search with about three times the starts, and harder shakes, changed one of 32 cases drawn at random by over 0.01 eV: an interstitial H, by 0.08. None of those guests had a lone pair. Any checks and tests that are quoted were made in another program, our DFT code, on like cells. On 33 cases in semiconductors, the two programs' segregation energies differed on average by 0.005 eV (2%) in r²SCAN and 0.004 (2%) in HSE06, and at most by 0.04 of 1.5 eV.", "doubts": ["Some of these results are doubtful; see the notes after them."], "segregation_energy_on_the_site_nearest_the_fault's_middle_eV": {"r2SCAN": -0.463, "HSE06": -0.463, "PBEsol": -0.492}, "agreement": "The methods agree on the sign. They span 0.029, or 6% of their mean size.", "sites": [{"height_ang": -1.23, "segregation_energy_eV": {"r2SCAN": -0.463, "HSE06": -0.463, "PBEsol": -0.492}, "r2SCAN": {"without_the_guest": {"stacking": "cubic", "neighbours_ang": "4 Ge at 2.459"}, "neighbours_ang": "3 Ge at 2.586, 1 Ge at 2.961, 1 Ge at 2.996", "move_off_the_site_ang": 1.07, "bader_charge_e": 1.4, "gap_on_a_mesh_that_misses_the_band_edges_eV": 0.87}}, {"height_ang": -2.05, "segregation_energy_eV": {"r2SCAN": -0.093, "HSE06": -0.094, "PBEsol": 0.15}, "r2SCAN": {"without_the_guest": {"stacking": "hexagonal", "neighbours_ang": "3 Ge at 2.460, 1 Ge at 2.480"}, "neighbours_ang": "1 Ge at 2.611, 3 Ge at 2.628", "move_off_the_site_ang": 0.03, "bader_charge_e": 1.5, "gap_on_a_mesh_that_misses_the_band_edges_eV": 0.85}}, {"height_ang": -4.53, "segregation_energy_eV": {"r2SCAN": -0.102}, "r2SCAN": {"without_the_guest": {"stacking": "hexagonal", "neighbours_ang": "3 Ge at 2.460, 1 Ge at 2.480"}, "neighbours_ang": "1 Ge at 2.610, 3 Ge at 2.628", "move_off_the_site_ang": 0.03, "bader_charge_e": 1.5, "gap_on_a_mesh_that_misses_the_band_edges_eV": 0.87}}, {"height_ang": -5.35, "segregation_energy_eV": {"r2SCAN": -0.46}, "r2SCAN": {"without_the_guest": {"stacking": "cubic", "neighbours_ang": "4 Ge at 2.460"}, "neighbours_ang": "3 Ge at 2.587, 1 Ge at 2.966, 1 Ge at 2.992", "move_off_the_site_ang": 1.07, "bader_charge_e": 1.4, "gap_on_a_mesh_that_misses_the_band_edges_eV": 0.87}}, {"height_ang": -8.63, "segregation_energy_eV": {"r2SCAN": 0.005}, "r2SCAN": {"without_the_guest": {"stacking": "cubic", "neighbours_ang": "4 Ge at 2.460"}, "neighbours_ang": "3 Ge at 2.575, 1 Ge at 2.901", "move_off_the_site_ang": 0.94, "bader_charge_e": 1.4, "gap_on_a_mesh_that_misses_the_band_edges_eV": 0.85}}, {"height_ang": -11.09, "role": "the reference", "stands_at_eV": 0.0, "r2SCAN": {"without_the_guest": {"stacking": "cubic", "neighbours_ang": "4 Ge at 2.460"}, "neighbours_ang": "3 Ge at 2.574, 1 Ge at 2.902", "move_off_the_site_ang": 0.94, "bader_charge_e": 1.4, "gap_on_a_mesh_that_misses_the_band_edges_eV": 0.85}}], "change_in_the_fault's_energy_for_each_percent_of_those_sites_mJ_per_m2": {"about": "It's an estimate for dilute guests spread at random, with no segregation. One part sums the energies on the 8 atomic planes of Ge nearest the fault, and is uncertain by about 0.5, from the reference alone. The other is from the clean intrinsic fault's energies in our DFT code under biaxial strains of ±2%, as each per cent changes the lattice by +0.079%, taken as alike along all axes.", "r2SCAN": -24.9, "its_parts": {"from_the_sites": -25.6, "from_the_lattice": 0.8}}, "relaxation_volume_at_the_reference_from_the_cell's_pressure_r2SCAN_ang3": 5.4, "clean_fault_r2SCAN": {"energy_mJ_per_m2": 71.8, "expansion_along_the_normal_ang": 0.043, "volume_for_each_site_ang3": 22.95}, "perfect_crystal_r2SCAN": {"space_group": "Fd-3m (227)", "unstrained_cell_to_which_the_indices_refer": {"a_ang": 5.68, "b_ang": 5.68, "c_ang": 5.68, "alpha": 90.0, "beta": 90.0, "gamma": 90.0}, "bulk_modulus_at_fixed_shape_and_sites_GPa": 73, "unstrained_gap_on_its_own_denser_mesh_eV": 0.37}, "structures_r2SCAN": {"about": "The atoms are those nearest the guest, in Å from it, with z along the fault's normal.", "cell_ang": [[12.049, -6.957, 0.0], [0.0, 13.913, 0.0], [0.0, 0.0, 22.998]], "at_a_height_of_-1.23_ang": ["Zr 0.000 0.000 0.000", "Ge -2.218 -1.280 0.362", "Ge 0.002 2.560 0.363", "Ge 2.218 -1.279 0.362", "Ge 0.000 0.002 -2.961", "Ge 0.004 0.002 2.996", "Ge -2.074 -1.196 -2.148", "Ge 2.075 -1.196 -2.147", "Ge 0.001 2.398 -2.147", "Ge -2.057 -3.580 1.102", "Ge -4.129 0.010 1.101", "Ge 4.131 0.010 1.101", "Ge 2.061 -3.580 1.102", "Ge 2.073 3.574 1.100", "Ge -2.070 3.575 1.101"], "at_the_reference": ["Zr 0.000 0.000 0.000", "Ge 0.000 -1.124 2.316", "Ge 2.212 0.185 -1.302", "Ge -2.213 0.186 -1.301", "Ge 0.000 -2.736 -0.969", "Ge 0.000 1.338 2.957", "Ge 2.022 2.535 -0.352", "Ge -2.023 2.536 -0.353", "Ge 2.001 2.541 2.128", "Ge -2.003 2.541 2.127", "Ge -0.001 3.734 -1.141", "Ge 4.134 -0.914 -0.317", "Ge -4.134 -0.914 -0.317", "Ge -2.065 0.300 -3.715", "Ge 2.066 0.301 -3.716", "Ge -2.078 -2.124 3.057", "Ge 2.078 -2.124 3.056"]}, "notes_on_the_results": {"doubts": ["The lowest form found isn't the same at every site, so a lower one may have been missed at some.", "Every method takes the structures that r²SCAN prefers. At one or more sites, PBEsol probably prefers another form, so from its own lowest structures its energies would differ."]}, "run_times": ["r²SCAN relaxation of the perfect crystal, in VASP (2 atoms): 169 s on 16 vCPUs (AMD EPYC).", "r²SCAN relaxation of a fault, with single points of it and of the perfect crystal, in VASP (14 atoms): 325 s on 32 vCPUs (AMD EPYC).", "a search of a guest's sites and forms on the learned potential PET-MAD (168 atoms): 113 s on 16 vCPUs (AMD EPYC).", "r²SCAN runs of the wide cell without a guest, in VASP, 2 runs (168 atoms): 369 to 1,621 s each on 32 vCPUs (AMD EPYC).", "r²SCAN relaxation and single point of a guest at one site, in VASP, 48 runs (168 atoms): 970 to 4,319 s each on 32 vCPUs (AMD EPYC, Intel Xeon).", "HSE06 single points on r²SCAN's structures, in VASP, 3 runs (168 atoms): 1,565 to 1,803 s each on 32 vCPUs (AMD EPYC).", "PBEsol search for the perfect crystal's volume, in VASP (2 atoms): 15 s on 16 vCPUs (AMD EPYC).", "PBEsol single points on r²SCAN's structures, in VASP, 3 runs (168 atoms): 242 to 289 s each on 32 vCPUs (AMD EPYC)."]}